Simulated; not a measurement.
{"material": "P6₃/mmc La(0001) on Pbcm PbO(100)", "family": "metals on semiconductors and insulators", "design": {"substrate": "PbO", "film": "La", "fit": 1}, "method": "One abrupt interface between two stoichiometric slabs in vacuum, at 0 K, with the film strained to the substrate. Indices are on the axes of each space group's standard setting. Each crystal was relaxed beforehand in r²SCAN+rVV10 in VASP. The learned potential PET-MAD ranked its faces and endings, and with D3 chose the arrangement, and but for magnetic metals and some other magnets set the film's thinning and inner displacements and each slab's far face, which DFT holds as they are. r²SCAN+rVV10 in our DFT code (PAW, 480 eV, dipole correction) relaxed up to 6 Å on each side of the interface, and the same atoms of each slab alone, for up to three pairs of endings. The values are those of the pair with the highest work of separation less the cost of its two cuts, which is the potential's less what the bare slabs gain in DFT. Band edges are those of the unstrained bulk crystals in HSE06, plus any spin–orbit shift from r²SCAN in VASP, lined up by the atoms' potentials in each slab's middle, and followed to the interface along any field there.", "check_against_measurements": {"summary": "The barriers were compared with published measurements on 249 pairs, whatever face was measured and with a pair's two barriers related by its measured gap, and were 0.45 eV off for electrons and 0.53 for holes (root mean square), with the largest misses on wide gaps. Their differences between two substrates under one metal beat predicting none, though for electrons only narrowly without the gaps of over 5 eV, but those between two metals on one substrate didn't: they were 0.44 eV off against 0.38, though 70% of those measured at 0.2 eV or more had the right sign. The works were compared with those of 62 pairs, mostly from liquid drops on ceramics or glass and then raised by 28% (the median by which the solid metals' calculated surface energies exceed their liquids' measured surface tensions), and were 0.76 J/m² too high on average, most of all on nitrides, SiC and diamond, and their differences were worse than predicting none (1.04 against 0.54 J/m²). The dipole is unchecked. Where two metals' barriers were calculated to differ by 0.65 eV or more, the measured difference was typically a third of that, so a ranking of metals is the calculation's, and may not hold in real contacts. The 25 electron barriers that were calculated at 0.6 eV or less, with 1.5 eV or more for holes, were 0.5 eV too low on average. About a fifth of the library was added after this comparison: most of its magnets, ordered alloys and semimetals, every crystal of over 24 atoms, and those with Pr, Nd or a noble gas. Eleven electron barriers with those metals, seven of them Cr's, were then 0.77 eV off, or 0.43 without Cr on BN, which was 2.2 eV too low. Three more were stopped unfinished.", "properties": {"electron barrier": {"bar": "missed, with an error in a change of substrate of 0.63 eV, against a bar of 0.40 and 1.31 for predicting no change", "least_change_taken_as_resolved": "0.65 eV"}, "hole barrier": {"bar": "missed, with an error in a change of substrate of 0.80 eV, against a bar of 0.40 and 1.71 for predicting no change", "least_change_taken_as_resolved": "0.8 eV"}}, "failed": {"a barrier's change between two metals on one substrate": "an error of 0.44 eV, against a bar of 0.40 and 0.38 for predicting no change", "work of separation": "an error in a change of 1.04 J/m², against a bar of 0.45 and 0.54 for predicting no change"}}, "known_limit": "Against measurements of liquid metals on crystals with a gap, this method's works of separation did worse than predicting no change. They are those of ideal, clean faces, and can be many times the measured ones, above all on diamond, SiC and nitrides.", "warnings": ["Nothing tests how far the two crystals would react in time, or whether this interface could be grown. Other faces, endings or oxygen contents can give very different values."], "caution": "Some of these results are doubtful; see the notes after them.", "substrate": {"formula": "PbO", "space_group": "Pbcm", "lattice_lengths_A": [5.915, 5.502, 4.724], "face": "(100)", "cells_in_the_ending": 1, "outer_planes_before_relaxing": "Pb₂, O₂ at 0.6 Å, O₂ at 2.2 Å, Pb₂ at 2.7 Å", "on_the_relaxed_bare_face": "each element's outermost atom lies at a depth of 0.0 Å for Pb and 0.6 Å for O", "hse06_gap_eV": 2.9, "r2scan_rvv10_gap_without_spin_orbit_coupling_eV": 2.45, "spin_orbit_coupling_included": true, "bare_ionisation_energy_eV": 5.44, "bare_electron_affinity_eV": 2.54}, "film": {"formula": "La", "space_group": "P6_3/mmc", "lattice_lengths_A": [3.75, 3.75, 11.956], "face": "(0001)", "cells_in_the_ending": 1, "outer_planes_before_relaxing": "La, La at 3.0 Å", "note": "The lattice lengths are the unstrained crystal's, and the bare levels the strained film's.", "bare_work_function_eV": 3.4}, "fit": "9 cells of La(0001) on 4 of PbO(100), with [2-1-10] along [01-2], in 104.0 Å² and 164 atoms; the film is strained by −2.2% and −3.0% in the plane and +3.7% along its normal", "values": {"electron_barrier_eV": 0.07, "hole_barrier_eV": 2.83, "work_of_separation_J_per_m2": 0.77, "shortest_distance_across_A": 2.44, "interface_dipole_eV": 0.79}, "standard_errors": {}, "definitions": {"electron_barrier_eV": "The substrate's conduction edge less the Fermi level.", "hole_barrier_eV": "The Fermi level less the substrate's valence edge.", "work_of_separation_J_per_m2": "The energy to part the interface into two relaxed slabs, with the film still strained.", "shortest_distance_across_A": "The shortest distance between an atom of the substrate and one of the film.", "interface_dipole_eV": "How far joining raises the film's levels against the substrate's, from where a common vacuum level puts them."}, "search": ["the learned potential PET-MAD, with D3's dispersion, relaxed 32 placings, and has a work of separation of 0.83 J/m² for this one", "PbO ends, before relaxing and in one cell of its face, in Pb₂, O₂ at 0.6 Å, O₂ at 2.2 Å, Pb₂ at 2.7 Å", "La ends, before relaxing and in one cell of its face, in La, La at 3.0 Å"], "other_endings": [], "bonding": "shortest distance across 2.44 Å (La–O, the film's atom first); contacts within 1.17 times their covalent radii and 0.7 Å of both atoms' shortest: La–O 3.8 per nm² at 2.44–2.54 Å, La–Pb 6.7 per nm² at 3.20–3.40 Å", "structure": {"cell_A": [[9.448, 5.502, 0.0], [-9.448, 5.502, 0.0], [0.0, 0.0, 46.08]], "symbols": "Pb Pb O O O O Pb Pb Pb Pb O O O O Pb Pb Pb Pb O O O O Pb Pb Pb Pb O O O O Pb Pb Pb Pb O O O O Pb Pb Pb Pb O O O O Pb Pb Pb Pb O O O O Pb Pb Pb Pb O O O O Pb Pb Pb Pb O O O O Pb Pb Pb Pb O O O O Pb Pb Pb Pb O O O O Pb Pb Pb Pb O O O O Pb Pb Pb Pb O O O O Pb Pb Pb Pb O O O O Pb Pb Pb Pb O O O O Pb Pb Pb Pb O O O O Pb Pb La La La La La La La La La La La La La La La La La La La La La La La La La La La La La La La La La La La La", "substrate_atoms": 128, "positions_from_the_learned_potential_A": [[-1.17, 8.29, 6.97], [5.92, 5.42, 6.97], [8.28, 4.98, 7.53], [-3.53, 8.73, 7.53], [-3.53, 5.99, 9.12], [-1.17, 7.73, 9.13], [-3.53, 8.17, 9.69], [-1.17, 5.54, 9.69], [-1.18, 8.31, 12.9], [5.9, 5.44, 12.9], [8.27, 5.0, 13.47], [-3.54, 8.76, 13.47], [-3.54, 6.01, 15.06], [-1.18, 7.75, 15.06], [-3.54, 8.2, 15.63], [-1.18, 5.56, 15.63], [-1.18, 8.31, 18.82], [5.9, 5.44, 18.82], [8.27, 5.0, 19.39], [-3.54, 8.76, 19.39], [-3.54, 6.01, 20.98], [-1.18, 7.75, 20.98], [-3.54, 8.2, 21.55], [-1.18, 5.56, 21.55], [-1.1, 8.22, 24.83], [5.9, 5.38, 24.83], [8.28, 4.93, 25.24], [-3.54, 8.67, 25.31], [-3.57, 5.94, 27.23], [-1.11, 7.83, 27.2], [-3.58, 8.24, 27.47], [-0.94, 5.54, 27.46], [3.55, 2.79, 6.97], [1.19, 5.42, 6.97], [3.56, 4.98, 7.53], [1.19, 3.23, 7.53], [-8.26, 5.99, 9.12], [3.56, 2.22, 9.13], [1.2, 2.67, 9.69], [-5.89, 5.54, 9.69], [3.54, 2.81, 12.9], [1.18, 5.44, 12.9], [3.54, 5.0, 13.47], [1.18, 3.25, 13.47], [-8.27, 6.01, 15.06], [3.54, 2.25, 15.06], [1.18, 2.69, 15.63], [-5.9, 5.56, 15.63], [3.54, 2.81, 18.82], [1.18, 5.44, 18.82], [3.54, 5.0, 19.39], [1.18, 3.25, 19.39], [-8.27, 6.01, 20.98], [3.54, 2.25, 20.98], [1.18, 2.69, 21.55], [-5.9, 5.56, 21.55], [3.45, 2.75, 24.78], [1.19, 5.44, 24.55], [3.53, 4.95, 25.25], [1.14, 3.27, 25.2], [-8.31, 6.09, 26.68], [3.45, 2.35, 27.1], [0.93, 2.74, 27.36], [-6.16, 5.57, 27.44], [3.55, 8.29, 6.97], [-8.25, 5.42, 6.97], [-5.89, 4.98, 7.53], [1.19, 8.73, 7.53], [1.19, 5.99, 9.12], [3.56, 7.73, 9.13], [1.2, 8.17, 9.69], [3.56, 5.54, 9.69], [3.54, 8.31, 12.9], [-8.27, 5.44, 12.9], [-5.9, 5.0, 13.47], [1.18, 8.76, 13.47], [1.18, 6.01, 15.06], [3.54, 7.75, 15.06], [1.18, 8.2, 15.63], [3.54, 5.56, 15.63], [3.54, 8.31, 18.82], [-8.27, 5.44, 18.82], [-5.9, 5.0, 19.39], [1.18, 8.76, 19.39], [1.18, 6.01, 20.98], [3.54, 7.75, 20.98], [1.18, 8.2, 21.55], [3.54, 5.56, 21.55], [3.66, 8.37, 24.58], [-8.27, 5.41, 24.52], [-5.94, 5.06, 25.26], [1.22, 8.76, 25.2], [1.2, 6.08, 26.72], [3.62, 7.68, 26.73], [1.46, 8.24, 27.36], [3.43, 5.52, 27.4], [-1.17, 2.79, 6.97], [-3.53, 5.42, 6.97], [-1.17, 4.98, 7.53], [-3.53, 3.23, 7.53], [5.92, 5.99, 9.12], [-1.17, 2.22, 9.13], [-3.53, 2.67, 9.69], [8.28, 5.54, 9.69], [-1.18, 2.81, 12.9], [-3.54, 5.44, 12.9], [-1.18, 5.0, 13.47], [-3.54, 3.25, 13.47], [5.9, 6.01, 15.06], [-1.18, 2.25, 15.06], [-3.54, 2.69, 15.63], [8.27, 5.56, 15.63], [-1.18, 2.81, 18.82], [-3.54, 5.44, 18.82], [-1.18, 5.0, 19.39], [-3.54, 3.25, 19.39], [5.9, 6.01, 20.98], [-1.18, 2.25, 20.98], [-3.54, 2.69, 21.55], [8.27, 5.56, 21.55], [-1.3, 2.88, 24.59], [-3.56, 5.54, 24.91], [-1.17, 5.07, 25.29], [-3.55, 3.3, 25.32], [5.89, 5.78, 27.16], [-1.26, 2.19, 26.74], [-3.54, 2.65, 27.52], [8.4, 5.5, 27.37], [-0.71, 10.16, 39.11], [6.64, 4.65, 36.22], [-3.16, 8.42, 32.79], [5.95, 5.2, 29.82], [-7.01, 6.49, 39.11], [0.34, 0.99, 36.22], [0.28, 9.96, 33.14], [-0.0, 0.77, 30.64], [-3.86, 8.32, 39.11], [3.49, 2.82, 36.22], [-5.93, 6.42, 32.87], [3.22, 2.8, 29.84], [2.44, 8.32, 39.11], [0.34, 8.32, 36.22], [0.28, 6.6, 33.11], [-0.89, 8.15, 29.8], [-3.86, 4.65, 39.11], [-5.96, 4.65, 36.22], [3.62, 8.42, 33.57], [-6.99, 4.27, 30.46], [-0.71, 6.49, 39.11], [-2.81, 6.49, 36.22], [-2.59, 4.96, 33.22], [-3.59, 5.76, 29.81], [5.59, 6.49, 39.11], [3.49, 6.49, 36.22], [3.85, 4.96, 33.05], [2.27, 6.26, 30.73], [-0.71, 2.82, 39.11], [-2.81, 2.82, 36.22], [7.13, 6.7, 33.23], [-3.9, 2.55, 30.95], [2.44, 4.65, 39.11], [0.34, 4.65, 36.22], [0.87, 3.11, 33.13], [-0.48, 4.05, 30.54]], "relaxed_positions_A": [[-1.17, 8.29, 6.97], [5.92, 5.42, 6.97], [8.28, 4.98, 7.53], [-3.53, 8.73, 7.53], [-3.53, 5.99, 9.12], [-1.17, 7.73, 9.13], [-3.53, 8.17, 9.69], [-1.17, 5.54, 9.69], [-1.18, 8.31, 12.9], [5.9, 5.44, 12.9], [8.27, 5.0, 13.47], [-3.54, 8.76, 13.47], [-3.54, 6.01, 15.06], [-1.18, 7.75, 15.06], [-3.54, 8.2, 15.63], [-1.18, 5.56, 15.63], [-1.18, 8.31, 18.82], [5.9, 5.44, 18.82], [8.27, 5.0, 19.39], [-3.54, 8.76, 19.39], [-3.54, 6.01, 20.98], [-1.18, 7.75, 20.98], [-3.54, 8.2, 21.55], [-1.18, 5.56, 21.55], [-1.08, 8.28, 24.96], [5.9, 5.46, 25.02], [8.3, 4.97, 25.37], [-3.52, 8.74, 25.43], [-3.55, 6.1, 27.29], [-1.08, 7.93, 27.25], [-3.56, 8.36, 27.58], [-0.79, 5.59, 27.56], [3.55, 2.79, 6.97], [1.19, 5.42, 6.97], [3.56, 4.98, 7.53], [1.19, 3.23, 7.53], [-8.26, 5.99, 9.12], [3.56, 2.22, 9.13], [1.2, 2.67, 9.69], [-5.89, 5.54, 9.69], [3.54, 2.81, 12.9], [1.18, 5.44, 12.9], [3.54, 5.0, 13.47], [1.18, 3.25, 13.47], [-8.27, 6.01, 15.06], [3.54, 2.25, 15.06], [1.18, 2.69, 15.63], [-5.9, 5.56, 15.63], [3.54, 2.81, 18.82], [1.18, 5.44, 18.82], [3.54, 5.0, 19.39], [1.18, 3.25, 19.39], [-8.27, 6.01, 20.98], [3.54, 2.25, 20.98], [1.18, 2.69, 21.55], [-5.9, 5.56, 21.55], [3.42, 2.79, 24.97], [1.18, 5.48, 24.57], [3.54, 4.97, 25.39], [1.13, 3.34, 25.26], [-8.26, 6.22, 26.6], [3.45, 2.42, 27.29], [0.8, 2.83, 27.45], [-6.24, 5.61, 27.49], [3.55, 8.29, 6.97], [-8.25, 5.42, 6.97], [-5.89, 4.98, 7.53], [1.19, 8.73, 7.53], [1.19, 5.99, 9.12], [3.56, 7.73, 9.13], [1.2, 8.17, 9.69], [3.56, 5.54, 9.69], [3.54, 8.31, 12.9], [-8.27, 5.44, 12.9], [-5.9, 5.0, 13.47], [1.18, 8.76, 13.47], [1.18, 6.01, 15.06], [3.54, 7.75, 15.06], [1.18, 8.2, 15.63], [3.54, 5.56, 15.63], [3.54, 8.31, 18.82], [-8.27, 5.44, 18.82], [-5.9, 5.0, 19.39], [1.18, 8.76, 19.39], [1.18, 6.01, 20.98], [3.54, 7.75, 20.98], [1.18, 8.2, 21.55], [3.54, 5.56, 21.55], [3.68, 8.49, 24.63], [-8.3, 5.46, 24.55], [-5.91, 5.17, 25.32], [1.25, 8.82, 25.22], [1.2, 6.23, 26.63], [3.67, 7.68, 26.68], [1.56, 8.34, 27.41], [3.3, 5.59, 27.5], [-1.17, 2.79, 6.97], [-3.53, 5.42, 6.97], [-1.17, 4.98, 7.53], [-3.53, 3.23, 7.53], [5.92, 5.99, 9.12], [-1.17, 2.22, 9.13], [-3.53, 2.67, 9.69], [8.28, 5.54, 9.69], [-1.18, 2.81, 12.9], [-3.54, 5.44, 12.9], [-1.18, 5.0, 13.47], [-3.54, 3.25, 13.47], [5.9, 6.01, 15.06], [-1.18, 2.25, 15.06], [-3.54, 2.69, 15.63], [8.27, 5.56, 15.63], [-1.18, 2.81, 18.82], [-3.54, 5.44, 18.82], [-1.18, 5.0, 19.39], [-3.54, 3.25, 19.39], [5.9, 6.01, 20.98], [-1.18, 2.25, 20.98], [-3.54, 2.69, 21.55], [8.27, 5.56, 21.55], [-1.3, 2.99, 24.65], [-3.52, 5.67, 25.02], [-1.13, 5.18, 25.34], [-3.53, 3.45, 25.38], [5.92, 5.89, 27.27], [-1.31, 2.18, 26.69], [-3.54, 2.74, 27.57], [8.54, 5.59, 27.48], [-1.45, 10.11, 39.23], [5.9, 4.61, 36.34], [-2.75, 8.32, 33.01], [5.92, 5.34, 29.67], [-7.75, 6.44, 39.23], [-0.4, 0.94, 36.34], [0.73, 9.92, 33.48], [0.01, 0.52, 30.67], [-4.6, 8.28, 39.23], [2.75, 2.78, 36.34], [-5.71, 6.31, 33.19], [3.14, 2.69, 29.79], [1.7, 8.28, 39.23], [-0.4, 8.28, 36.34], [0.36, 6.46, 33.24], [-0.82, 8.21, 29.72], [-4.6, 4.61, 39.23], [-6.7, 4.61, 36.34], [3.71, 8.28, 33.57], [-6.93, 4.08, 30.24], [-1.45, 6.44, 39.23], [-3.55, 6.44, 36.34], [-2.48, 4.68, 33.36], [-3.54, 5.72, 29.7], [4.85, 6.44, 39.23], [2.75, 6.44, 36.34], [3.87, 4.67, 33.18], [2.28, 6.22, 30.68], [-1.45, 2.78, 39.23], [-3.55, 2.78, 36.34], [7.04, 6.37, 33.39], [-3.78, 2.66, 30.93], [1.7, 4.61, 39.23], [-0.4, 4.61, 36.34], [0.74, 2.9, 33.35], [-0.42, 3.92, 30.27]], "largest_force_eV_per_A": 0.079}, "notes_on_the_results": {"warnings": ["In the joined cell, through much of the slab of La, some distances between neighbours have changed by about 0.3 Å beyond any strain, so it may no longer have the structure that is named."]}, "run_times": ["structure search with the learned potential PET-MAD and D3 (164 atoms): 457 s on 16 vCPUs (AMD EPYC).", "r²SCAN+rVV10 potentials and edges of a bulk crystal in our DFT code (8 atoms): 3 s on 16 vCPUs (AMD EPYC).", "HSE06 band edges of a bulk crystal in our DFT code (8 atoms): 5 s on 16 vCPUs (AMD EPYC).", "r²SCAN+rVV10 relaxation of a slab in our DFT code, 3 runs (128 to 164 atoms): 158 to 2,072 s each on 16 vCPUs (Intel Xeon).", "r²SCAN+rVV10 single point of a slab in our DFT code (164 atoms): 603 s on 60 vCPUs (Intel Xeon).", "r²SCAN+rVV10 single point of a slab in our DFT code (128 atoms): 266 s on 16 vCPUs (Intel Xeon).", "r²SCAN+rVV10 relaxation of a slab in our DFT code (36 atoms): 785 s on 16 vCPUs (Intel Xeon).", "r²SCAN+rVV10 single point of a slab in our DFT code (36 atoms): 193 s on 16 vCPUs (Intel Xeon)."]}